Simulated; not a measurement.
{"formula": "Ca9In4", "space_group": "I4/m", "property": "Bader charges", "method": {"name": "r²SCAN, with Bader's analysis of the density", "program": "our DFT code", "known_error": "In our tests on over 100 crystals, our DFT code's and VASP's mean charges of an element differed by 0.01 e in the median, and by about 0.3 e at most, in perchlorates, where our DFT code's match a calculation with all the electrons."}, "notes": ["A Bader charge is not an oxidation state: in a salt it's usually smaller, and in an alloy it also counts how the atoms share the space.", "Our own script averages the atoms' charges, and gives any maximum of the density on a bond between two like atoms of a non-metal or metalloid to those atoms.", "Electrons between the atoms, as in an electride, count as an atom's unless the density has a maximum there."], "caution": "The crystal's structure or ground state is in some doubt; see the notes after the results.", "values": {"mean_charges_e": {"Ca": 1.23, "In": -2.69}, "mean_basin_volumes_Å3": {"Ca": 18.7, "In": 64.0}, "electrons_outside_the_atoms_per_formula_unit": 0.3}, "structure": {"cell": {"a": 12.628, "c": 5.39}, "sites": [["Ca", "2a", 0, 0, 0], ["Ca", "8h", 0.1133, 0.3834, 0], ["Ca", "8h", 0.3117, 0.6058, 0], ["In", "8h", 0.095, 0.762, 0]], "relaxed_in": "r²SCAN", "starting_structure": "a guess, made by putting other elements into another crystal's structure, and relaxing or resizing it with learned potentials"}, "ground_state": {"method": "r²SCAN", "program": "our DFT code", "energy_above_hull_meV_per_atom": 21, "magnetic_order": "ferromagnetic", "kind_of_order_is_decided_in_this_method": false}, "notes_on_the_results": {"notes": ["The density has maxima away from the nuclei, whose 0.30 electrons per formula unit belong to no atom.", "The remaining notes are on the crystal's structure and ground state.", "The magnetic order is undecided, since a rougher run with opposed spins, which are slight within the atomic spheres, ended near or below parallel spins and wasn't followed up. DFT often gives a metal weak moments that the real one lacks, so this one's may not be real."]}, "run_times": {"this_property": ["Our DFT code, r²SCAN single point with Bader charges (13 atoms, 192 k-points, spin-polarised): 49 s on 16 vCPUs (AMD EPYC)."]}}